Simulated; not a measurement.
{"reaction": "Cu(iPr-amd) + SiH4 → Cu(SiH3) + HiPr-amd", "what": "Silylation in the gas: the SiH3 of SiH4 takes the place of iPr-amd on Cu, and that leaves with its H.", "abbreviations": {"HiPr-amd": "N,N'-diisopropylacetamidine, C8H18N2", "iPr-amd": "N,N'-diisopropylacetamidinate, C8H17N2"}, "about": "One reaction of two uncharged molecules in the gas. The first is a precursor for atomic layer or chemical vapour deposition, a fragment of one or the product of its earlier exchanges, and the other a co-reactant, etchant, by-product or radical that it may meet. Such reactions run where doses overlap, and are only analogues of those on a surface. The reaction was listed by rule, so the same pair may react faster in another way, and its molecules may never have been made. Each is taken as a monomer, though some, such as BH3 and many of Al's, dimerise. Formulas show which atoms are joined, and no multiple bonds.", "method": {"program": "PySCF 2.15.1, in Gaussian basis sets with density fitting. Elements beyond Kr have scalar-relativistic core potentials, and lighter ones no relativity.", "search": "The learned potential OrbMol-v2 searched each molecule's shapes, conformers and spins. It sought the path from random guesses with the bonds half made, and by drawing the free molecules together, and followed each saddle down on both sides. Isomers of one complex are taken to interconvert freely.", "structures": "The lowest few forms of each molecule and the lowest path's saddles were relaxed in ωB97X-D3(BJ), in def2-TZVP with def2-SVP on C and H. So were that path's intermediates, and the reactants' complex and the deepest one where the potential binds them by over 34 kJ/mol, in one whole spin. That functional also gave the harmonic vibrations (by finite differences), the dipoles, the Mayer bond orders and the Hirshfeld charges, whose free atoms are spherical, spin-restricted Hartree–Fock ones.", "energies": "Single points on those structures in def2-TZVPD, with no counterpoise correction. ωB97M-V is the main method, and each molecule has the spin that is lowest in it. Open shells are unrestricted, and so is a singlet saddle, pair's complex or molecule with a partly filled d shell, where ωB97X-D3(BJ) finds that lower. Those states were tested for stability only in that functional, from which the others start. The d⁰ molecules of Cr, Ru and Os were tested too, unless a doubt says otherwise, but are taken as open shells only where all four functionals prefer that by 8 kJ/mol or more, since exact exchange favours it. Other singlet molecules are restricted and untested. r²SCAN has no exact exchange, and usually puts barriers too low. Spin–orbit coupling is left out, but for the levels of free O, OH and halogen atoms, which are from separate first-order PBE0 runs in our DFT code.", "thermal_terms": "Ideal gases at 1 bar, of rigid rotors with unscaled harmonic vibrations, each in one conformer. The entropy of modes under about 100 cm⁻¹ is damped by Grimme's formula. All the methods share these terms.", "rates": "Transition-state theory from the free reactants over each saddle, with Eckart's tunnelling. That is in series with their meeting, as hard spheres 5 Å across, and with the products' parting, by detailed balance with such a meeting (or for a single product, with its falling apart at kT/h). They're forward rates, in the limit of high pressure, with any complex in a steady state. An error of 10 kJ/mol changes one eightfold at 300 °C. The shared entropies' error can be tenfold too, and isn't in the spread."}, "known_errors": ["Against measurements on small molecules, ωB97M-V missed three of our five marks. Its reaction enthalpies are off by 7 kJ/mol on average (8%) in 27 cases with no transition metal, which passed, and by 20 (24%) in 14 with one, which missed. Its 16 rates of abstraction are off threefold on average, which passed. Its 12 other rates are off twentyfold, and their changes between like cases by 106%, which missed. The worst are its only two of transition metals: Ti(NMe2)4 with NH3 is ten million times too slow, for no known reason, and Fe(CO)4 with H2, which changes spin, 20,000 times too fast. Its 20 activation energies are off by 7 kJ/mol (42%), which missed. In that order CCSD(T), which lacks that Ti case, is off by 6%, 16%, elevenfold, eightfold and 21%. Four more cases have no calculated rate. Nearly all the rates are of silanes and germanes, and none is of Mo, W, Ru, Rh or Ir, nor of an exchange between centres, a silylation, an addition to an oxo or a transfer of O.", "In 47 random cases with a rate, most of them small, a separate search from other random starts gave one over ten times higher in 1 (2%), by 300,000 times, and over ten times lower in 2.", "DFT refines only the potential's lowest saddle for a stage, unless that fails. "], "molecules": {"Cu(iPr-amd)": {"spin": "singlet", "reacting_bonds": ["Cu–N 2.02 Å, order 0.49; summed over that group's 2 donor atoms, 0.97"], "charges_e": ["Cu +0.36"], "dipole_D": 0.46, "symmetry_number": 2}, "SiH4": {"spin": "singlet", "reacting_bonds": ["H–Si 1.48 Å, order 0.96"], "dipole_D": 0.0, "symmetry_number": 12}, "Cu(SiH3)": {"spin": "singlet", "reacting_bonds": ["Cu–Si 2.25 Å, order 1.07"], "charges_e": ["Cu +0.23"], "dipole_D": 3.42, "symmetry_number": 3}, "HiPr-amd": {"spin": "singlet", "reacting_bonds": ["H–N 1.01 Å, order 0.98"], "dipole_D": 2.27, "symmetry_number": 1}}, "reaction_enthalpy_at_298_K_kJ_mol": {"ωB97M-V": -6.0, "PW6B95-D3(BJ)": -12.0, "PBE0-D3(BJ)": -17.6, "r²SCAN-D4": -11.1, "range": "11.6 kJ/mol, 99% of their mean size", "signs": "agree"}, "of_which_zero_point_kJ_mol": 11.9, "reaction_entropy_at_298_K_J_mol_K": 31.1, "ωB97M-V_reaction_free_energy_at_1_bar_kJ_mol": {"100 °C": -17.9, "200 °C": -21.6, "300 °C": -25.3, "400 °C": -29.0}, "paths": [{"whole_spin": "singlet", "tries": 208, "path": "The lowest found. A lower one may exist.", "stages": [{"saddle_between": "the reactants' complex and the products' complex, by descents on the potential, whose saddle is like this one", "imaginary_mode_cm-1": "1191i", "enthalpy_over_the_free_reactants_at_298_K_kJ_mol": {"ωB97M-V": -1.4, "PW6B95-D3(BJ)": -8.8, "PBE0-D3(BJ)": -30.4, "r²SCAN-D4": -47.4, "range": "46.0 kJ/mol, 209% of their mean size", "signs": "too near zero to tell"}, "of_which_zero_point_kJ_mol": -0.4, "entropy_at_298_K_J_mol_K": -149.5, "parting": ["Cu–N 1.89 Å, order 0.70", "H–Si 1.74 Å, order 0.66"], "forming": ["Cu–Si 2.33 Å, order 0.56", "H–N 1.50 Å, order 0.22"], "other_bonds_between_the_two": ["Cu–H 1.64 Å, order 0.40"], "charge_on_the_first_reactants_atoms_e": 0.13, "structure_Å": "Cu 0.00 0.00 0.00; C -2.86 -3.03 0.37; H -2.96 -3.92 -0.26; H -2.76 -3.36 1.42; H -3.79 -2.45 0.29; C -1.66 -2.18 -0.01; N -0.82 -2.55 -0.96; C -0.95 -3.79 -1.72; H -1.33 -4.60 -1.08; C -1.90 -3.61 -2.91; H -2.91 -3.34 -2.57; H -1.97 -4.53 -3.51; H -1.54 -2.80 -3.56; C 0.45 -4.21 -2.19; H 1.13 -4.32 -1.34; H 0.41 -5.16 -2.73; H 0.88 -3.45 -2.87; N -1.44 -1.04 0.65; C -2.39 -0.51 1.62; H -2.92 -1.33 2.13; C -1.62 0.27 2.69; H -2.30 0.68 3.45; H -1.08 1.12 2.23; H -0.88 -0.37 3.18; C -3.43 0.39 0.94; H -4.16 0.80 1.67; H -2.93 1.24 0.44; H -3.99 -0.16 0.17; Si 1.27 -0.29 -1.93; H 0.14 -1.55 -1.51; H 1.25 0.79 -0.72; H 1.07 0.66 -3.06; H 2.73 -0.59 -1.87"}], "lowest_complexes_found": [{"what": "the products' complex", "enthalpy_over_the_free_reactants_at_298_K_kJ_mol": {"ωB97M-V": -150.1, "PW6B95-D3(BJ)": -153.2, "PBE0-D3(BJ)": -166.5, "r²SCAN-D4": -178.4, "range": "28.3 kJ/mol, 17% of their mean size", "signs": "agree"}, "entropy_at_298_K_J_mol_K": -130.7, "parting": ["Cu–N 1.98 Å, order 0.48", "H–Si 6.13 Å, order 0.00"], "forming": ["Cu–Si 2.27 Å, order 0.98", "H–N 1.01 Å, order 0.98"], "charge_on_the_first_reactants_atoms_e": 0.28}, {"what": "the reactants' complex", "enthalpy_over_the_free_reactants_at_298_K_kJ_mol": {"ωB97M-V": -88.4, "PW6B95-D3(BJ)": -89.4, "PBE0-D3(BJ)": -101.4, "r²SCAN-D4": -130.8, "range": "42.4 kJ/mol, 41% of their mean size", "signs": "agree"}, "entropy_at_298_K_J_mol_K": -134.5, "parting": ["Cu–N 1.99 Å, order 0.53; summed over that group's 2 donor atoms, 1.01", "H–Si 1.63 Å, order 0.51"], "forming": ["Cu–Si 2.33 Å, order 0.57", "H–N 3.26 Å, order 0.00"], "other_bonds_between_the_two": ["Cu–H 1.55 Å, order 0.43"], "charge_on_the_first_reactants_atoms_e": 0.05}]}], "rates": {"°C": [100, 200, 300, 400], "log10_rate_constant_cm3_per_molecule_and_s": {"ωB97M-V": [-13.9, -13.8, -13.7, -13.5], "PW6B95-D3(BJ)": [-13.0, -13.1, -13.1, -13.0], "PBE0-D3(BJ)": [-10.1, -10.7, -11.1, -11.4], "r²SCAN-D4": [-9.4, -9.4, -9.7, -10.1], "range": [4.5, 4.4, 4.0, 3.4]}, "ωB97M-V_log10_chance_per_collision": [-4.5, -4.4, -4.4, -4.3], "ωB97M-V_limited_at_300_°C_by": "a saddle", "ωB97M-V_tunnelling_factor_at_the_highest_saddle": [1.4, 1.3, 1.2, 1.2]}, "doubts": ["Some of these results are doubtful; see the notes after them."], "notes_on_the_results": {"doubts": ["At 100 °C and 1 bar a complex's free energy in ωB97M-V is 83 kJ/mol under both the free reactants' and the products'. So once collisions have cooled it the pair can be held there, and the products may come far more slowly than this rate, which counts only free reactants."]}, "run_times": ["search over shapes, conformers and spins, with the learned potential OrbMol-v2, 2 runs (28 atoms): 116 to 158 s each on 16 vCPUs (AMD EPYC).", "ωB97X-D3(BJ) relaxations and vibrations, and single points in four functionals, in PySCF, 2 runs (5 to 28 atoms): 77 to 2,602 s each on 16 vCPUs (AMD EPYC).", "search over shapes, conformers and spins, with the learned potential OrbMol-v2, 2 runs (5 atoms): 13 to 16 s each on 4 vCPUs (AMD EPYC, Intel Xeon).", "ωB97X-D3(BJ) relaxations and vibrations, and single points in four functionals, in PySCF (5 atoms): 24 s on 4 vCPUs (AMD EPYC).", "ωB97X-D3(BJ) relaxations and vibrations, and single points in four functionals, in PySCF (28 atoms): 2,157 s on 8 vCPUs (AMD EPYC).", "search for a reaction's path, with the learned potential OrbMol-v2, 2 runs (33 atoms): 844 to 865 s each on 16 vCPUs (Intel Xeon).", "ωB97X-D3(BJ) saddle search and vibrations, and single points in four functionals, in PySCF (33 atoms): 3,758 s on 16 vCPUs (AMD EPYC).", "ωB97X-D3(BJ) relaxation of a complex, its vibrations, and single points in four functionals, in PySCF, 2 runs (33 atoms): 3,668 to 5,584 s each on 16 vCPUs (AMD EPYC, Intel Xeon)."]}